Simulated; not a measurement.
{"formula": "AuTaTe5", "space_group": "Cmcm", "property": "orbital make-up of the electronic states", "method": {"name": "r²SCAN+rVV10, with Löwdin's projections of the states", "program": "our DFT code", "known_error": "In our tests on 61 crystals, our DFT code and VASP agreed within 0.05 eV on a centre and 1 point on a share nine times in ten, but another choice of orbitals often changes a share by 10 to 60% of itself, and typically moves a centre by 0.1 eV, or by 0.3 for an early metal's d and 0.7 for a metal's p."}, "notes": ["Our DFT code projects the states on free atoms' orbitals, made orthogonal by Löwdin's method, and our own script averages over energy, so counts and shares are approximate.", "A shell's centre is the mean energy of the middle 80% of its filled states, over all its element's atoms, and its marks are the means around their 10% and 90% points. Its count includes its share of the bonds, so a formally empty shell has one too.", "Energies are from the Fermi level, and states are counted down to −12 eV, or −17 for Ta 5d, Te 5s and Te 5p. A shell may have gaps between its marks, so its centre is a mean and needn't be a level. Weight in a distant band can pull a mark far out, and the centre too.", "Densities of states are of both spins, and are converged to about 5%, except beside narrow peaks and in dips. Those at the Fermi level are averaged over about 0.1 eV, so beside a steep edge they take in its tail.", "The rest of the states lies in shells that aren't named, such as most elements' outer s, or in no orbital, as between the atoms. Most metals' empty p shells aren't projected on, so their neighbours' counts and shares take in part of that weight.", "These states are calculated without spin–orbit coupling, which would split Au 5d, Ta 5d and Te 5p."], "values": {"filled_shells": {"Au 5d": {"electrons_per_atom": 9.5, "centre_eV": -5.35, "lower_mark_eV": -6.3, "upper_mark_eV": -3.5}, "Ta 5d": {"electrons_per_atom": 4.0, "centre_eV": -3.08, "lower_mark_eV": null, "upper_mark_eV": -1.3}, "Te 5s": {"electrons_per_atom": 1.9, "centre_eV": -11.62, "lower_mark_eV": -13.1, "upper_mark_eV": -6.8}, "Te 5p": {"electrons_per_atom": 4.2, "centre_eV": -3.34, "lower_mark_eV": -6.2, "upper_mark_eV": -1.1}}, "states_at_the_fermi_level_per_eV_per_atom": 0.29, "mean_states_per_eV_per_atom_in_ranges_from_the_fermi_level": {"−1.5 to 0 eV": 0.41, "−0.3 to 0 eV": 0.29, "0 to 0.3 eV": 0.33, "0 to 1.5 eV": 0.49}, "shares_at_the_fermi_level_percent": {"Te 5p": 78, "Ta 5d": 9, "Au 5d": 5, "Te 5s": 2, "the rest": 6}, "states_at_the_fermi_level_per_eV_per_atom_of_its_element": {"Au 5d": 0.11, "Ta 5d": 0.18, "Te 5s": 0.009, "Te 5p": 0.32}}, "structure": {"cell": {"a": 3.803, "b": 13.762, "c": 15.798}, "sites": [["Au", "4a", 0, 0, 0], ["Ta", "4c", 0, 0.5025, 0.25], ["Te", "4c", 0, 0.1578, 0.25], ["Te", "8f", 0, 0.1071, 0.6544], ["Te", "8f", 0, 0.395, 0.5875]], "relaxed_in": "r²SCAN+rVV10", "starting_structure": "a guess, made by putting other elements into another crystal's structure, and relaxing or resizing it with learned potentials"}, "ground_state": {"method": "r²SCAN+rVV10", "program": "our DFT code", "energy_above_hull_meV_per_atom": 0, "magnetic_order": "none"}, "notes_on_the_results": {"notes": ["Part of Ta 5d lies far down, among the s bands, which pull its lower mark down to −8.4 eV, so that isn't given as a value.", "Within 1.5 eV of the Fermi level the density of states, per eV and atom and averaged over about 0.1 eV, is highest (0.82) at +1.40 eV. Within 1.5 eV of the Fermi level it is lowest (0.21) at −0.55 eV."]}, "run_times": {"this_property": ["Our DFT code, r²SCAN+rVV10 single point with density of states (14 atoms, 300 k-points, 1,620-point k-mesh for the density of states): 94 s on 16 vCPUs (AMD EPYC)."]}}